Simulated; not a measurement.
{"formula": "Fr2TcBr6", "space_group": "Fm-3m", "property": "orbital make-up of the electronic states", "method": {"name": "r²SCAN+rVV10, with Löwdin's projections of the states", "program": "our DFT code", "known_error": "In our tests on 61 crystals, our DFT code and VASP agreed within 0.05 eV on a centre and 1 point on a share nine times in ten, but another choice of orbitals often changes a share by 10 to 60% of itself, and typically moves a centre by 0.1 eV, or by 0.3 for an early metal's d and 0.7 for a metal's p."}, "notes": ["Our DFT code projects the states on free atoms' orbitals, made orthogonal by Löwdin's method, and our own script averages over energy, so counts and shares are approximate.", "A shell's centre is the mean energy of the middle 80% of its filled states, over all its element's atoms, and its marks are the means around their 10% and 90% points. Its count includes its share of the bonds, so a formally empty shell has one too.", "Energies are from the valence-band top, and states are counted down to −12 eV, or −17 for Br 4p. A shell may have gaps between its marks, so its centre is a mean and needn't be a level. Weight in a distant band can pull a mark far out, and the centre too.", "The shares of the highest filled and the lowest empty state are means over any states that are degenerate with them. Those within 0.3 eV can differ, since a flatter band nearby can outweigh that state.", "The rest of the states lies in shells that aren't named, such as most elements' outer s, or in no orbital, as between the atoms. Most metals' empty p shells aren't projected on, so their neighbours' counts and shares take in part of that weight.", "These states are calculated without spin–orbit coupling, which would split Br 4p.", "The remaining notes are on the crystal's structure and ground state.", "Nearly all the compounds of Fr from which the hull is built are copies of like elements' compounds, so a missing competing phase is likelier than usual.", "Without a U, the gap in r²SCAN+rVV10 of a compound with moments on an open d shell can be several times too narrow.", "r²SCAN+rVV10 can choose the wrong magnetic order, or give one to a crystal that really has none."], "structure": {"cell": {"a": 10.757}, "sites": [["Fr", "8c", 0.25, 0.25, 0.25], ["Tc", "4a", 0, 0, 0], ["Br", "24e", 0.235, 0, 0]], "relaxed_in": "r²SCAN+rVV10", "starting_structure": "a guess, made by putting other elements into another crystal's structure, with its cell estimated from like compounds, by learned potentials and a fit to DFT's volumes"}, "values": {"filled_shells": {"Tc 4d": {"electrons_per_atom": 5.3, "centre_eV": -2.51, "lower_mark_eV": -3.5, "upper_mark_eV": -0.2}, "Br 4p": {"electrons_per_atom": 5.4, "centre_eV": -1.46, "lower_mark_eV": -3.4, "upper_mark_eV": -0.3}}, "shares_within_0.3_eV_of_the_valence_band_top_percent": {"Br 4p": 76, "Tc 4d": 22, "the rest": 2}, "shares_within_0.3_eV_of_the_conduction_band_bottom_percent": {"Tc 4d": 78, "Br 4p": 19, "the rest": 3}, "shares_of_the_highest_filled_state_percent": {"Br 4p": 59, "Tc 4d": 40, "the rest": 1}, "shares_of_the_lowest_empty_state_percent": {"Tc 4d": 80, "Br 4p": 14, "the rest": 5}}, "ground_state": {"method": "r²SCAN+rVV10", "program": "our DFT code", "energy_above_hull_meV_per_atom": 0, "magnetic_order": "antiferromagnetic"}, "run_times": {"this_property": ["Our DFT code, r²SCAN+rVV10 single point with density of states (18 atoms, 48 k-points, 384-point k-mesh for the density of states, spin-polarised): 68 s on 16 vCPUs (Intel Xeon)."]}}